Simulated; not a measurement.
{"formula": "LiTl(IO3)4", "space_group": "P-1", "property": "orbital make-up of the electronic states", "method": {"name": "r²SCAN+rVV10, with Löwdin's projections of the states", "program": "our DFT code", "known_error": "In our tests on 61 crystals, our DFT code and VASP agreed within 0.05 eV on a centre and 1 point on a share nine times in ten, but another choice of orbitals often changes a share by 10 to 60% of itself, and typically moves a centre by 0.1 eV, or by 0.3 for an early metal's d and 0.7 for a metal's p."}, "notes": ["Our DFT code projects the states on free atoms' orbitals, made orthogonal by Löwdin's method, and our own script averages over energy, so counts and shares are approximate.", "A shell's centre is the mean energy of the middle 80% of its filled states, over all its element's atoms, and its marks are the means around their 10% and 90% points. Its count includes its share of the bonds, so a formally empty shell has one too.", "What a shell has below the lowest energy that is counted, as in the 2s bands of N, O and F, is left out, so its count can be short.", "Energies are from the valence-band top, and states are counted down to −12 eV, or −17 for Tl 6s. A shell may have gaps between its marks, so its centre is a mean and needn't be a level. Weight in a distant band can pull a mark far out, and the centre too.", "The shares of the highest filled and the lowest empty state are means over any states that are degenerate with them. Those within 0.3 eV can differ, since a flatter band nearby can outweigh that state.", "The rest of the states lies in shells that aren't named, such as most elements' outer s, or in no orbital, as between the atoms. Most metals' empty p shells aren't projected on, so their neighbours' counts and shares take in part of that weight.", "These states are calculated without spin–orbit coupling, which would split I 5p and Tl 6p.", "The remaining notes are on the crystal's structure and ground state.", "The gap in r²SCAN+rVV10 is typically 20 to 30% too narrow, by our tests."], "values": {"filled_shells": {"Tl 6s": {"electrons_per_atom": 0.7, "centre_eV": -5.78, "lower_mark_eV": -8.3, "upper_mark_eV": -2.9}, "Tl 6p": {"electrons_per_atom": 0.7, "centre_eV": -3.87, "lower_mark_eV": -7.3, "upper_mark_eV": -1.6}, "I 5p": {"electrons_per_atom": 2.2, "centre_eV": -5.0, "lower_mark_eV": -7.5, "upper_mark_eV": -2.1}, "O 2p": {"electrons_per_atom": 4.9, "centre_eV": -2.33, "lower_mark_eV": -6.0, "upper_mark_eV": -0.6}}, "shares_within_0.3_eV_of_the_valence_band_top_percent": {"O 2p": 84, "I 5p": 6, "the rest": 10}, "shares_within_0.3_eV_of_the_conduction_band_bottom_percent": {"Tl 6s": 35, "O 2p": 30, "I 5p": 22, "the rest": 13}, "shares_of_the_highest_filled_state_percent": {"O 2p": 81, "I 5p": 7, "the rest": 11}, "shares_of_the_lowest_empty_state_percent": {"Tl 6s": 34, "O 2p": 27, "I 5p": 25, "the rest": 13}}, "structure": {"cell": {"a": 4.83, "b": 6.564, "c": 8.619, "alpha": 85.42, "beta": 89.44, "gamma": 89.74}, "sites": [["Li", "1a", 0, 0, 0], ["Tl", "1c", 0, 0.5, 0], ["I", "2i", 0.0127, 0.8033, 0.6565], ["I", "2i", 0.4915, 0.7229, 0.2663], ["O", "2i", 0.1453, 0.7765, 0.8596], ["O", "2i", 0.2142, 0.0332, 0.6001], ["O", "2i", 0.2392, 0.6209, 0.5734], ["O", "2i", 0.2613, 0.2563, 0.8959], ["O", "2i", 0.2706, 0.9299, 0.1954], ["O", "2i", 0.2873, 0.5087, 0.2]], "relaxed_in": "r²SCAN+rVV10", "starting_structure": "a guess, made by putting other elements into another crystal's structure, and relaxing or resizing it with learned potentials"}, "ground_state": {"method": "r²SCAN+rVV10", "program": "our DFT code", "energy_above_hull_meV_per_atom": 0, "magnetic_order": "none"}, "run_times": {"this_property": ["Our DFT code, r²SCAN+rVV10 single point with density of states (18 atoms, 60 k-points, 756-point k-mesh for the density of states): 39 s on 16 vCPUs (AMD EPYC)."]}}